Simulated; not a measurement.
{"formula": "SnB5O7F3", "space_group": "Cmc2_1", "property": "phonon spectrum", "method": {"name": "harmonic phonons by finite displacements in r²SCAN", "program": "The DFT code for the forces and phonopy 4.13 for the interpolation, with our own scripts for the force constants and sums", "known_error": "In our tests of r²SCAN on insulators without moments, the highest optical frequency at Γ, without any longitudinal shift, was typically 1.3% from the measured one (91 crystals) and the entropy at 298 K 1.2% (62), with nine in ten within about 6 and 4%, but one soft polar mode was 30% too low."}, "notes": ["The force constants are from frozen waves at 6 distinct wavevectors, on a superlattice that is at least 13 Å across.", "The LO–TO splitting is from Born charges and ε∞ found by perturbation theory with r²SCAN.", "The optical frequencies at Γ are without the shift of the longitudinal modes.", "The sums over the modes are given whether or not the crystal survives to each temperature, and leave out anharmonicity and thermal expansion.", "An instability between the calculated wavevectors could be missed, as could a weak one to a uniform strain.", "The Debye temperature is that of a Debye spectrum with the same mean frequency, and can lie far from the usual one, which rests on the sound waves.", "Wavevectors q are in the reciprocal axes of the conventional cell.", "The values leave out spin–orbit coupling.", "The remaining notes are on the crystal's structure and ground state.", "The gap in r²SCAN is typically 20 to 30% too narrow, by our tests.", "With spin–orbit coupling a gap in r²SCAN is usually too narrow, so it needn't be nearer the real one than the gap without."], "caution": "Some of these results are doubtful; see the notes after them.", "structure": {"cell": {"a": 9.973, "b": 8.668, "c": 8.098}, "sites": [["Sn", "4a", 0, 0.2233, 0], ["B", "4a", 0, 0.1804, 0.3765], ["B", "8b", 0.136, 0.359, 0.5698], ["B", "8b", 0.2347, 0.2423, 0.312], ["O", "4a", 0, 0.3157, 0.4905], ["O", "8b", 0.1146, 0.1769, 0.2684], ["O", "8b", 0.1515, 0.2759, 0.7227], ["O", "8b", 0.2436, 0.3249, 0.4549], ["F", "4a", 0, 0.0459, 0.4816], ["F", "8b", 0.134, 0.4811, 0.099]], "relaxed_in": "r²SCAN", "starting_structure": "a guess, made by putting other elements into another crystal's structure, and relaxing or resizing it with learned potentials"}, "values": {"has_imaginary_modes": false, "highest_frequency_cm-1": 1502, "optical_frequencies_at_gamma_cm-1": [40, 41, 67, 80, 80, 88, 88, 90, 101, 117, 118, 126, 138, 140, 141, 152, 167, 185, 208, 228, 234, 274, 277, 282, 289, 296, 298, 313, 324, 326, 341, 378, 399, 404, 412, 431, 442, 458, 490, 491, 498, 521, 532, 547, 550, 553, 587, 588, 596, 600, 634, 661, 662, 668, 668, 688, 696, 714, 721, 768, 778, 781, 797, 801, 819, 836, 837, 862, 923, 959, 974, 988, 993, 1004, 1015, 1023, 1053, 1060, 1073, 1073, 1088, 1183, 1188, 1198, 1208, 1334, 1341, 1357, 1387, 1409, 1410, 1435, 1478], "highest_longitudinal_frequency_at_gamma_cm-1": 1484, "frequencies_at_zone_boundary_cm-1": {"q = (0, 0, 1/2)": [31, 31, 46, 46, 65, 65, 88, 88, 94, 94, 113, 113, 135, 135, 142, 142, 148, 148, 154, 154, 196, 196, 233, 233, 245, 245, 281, 281, 292, 292, 320, 320, 334, 334, 394, 394, 401, 401, 452, 452, 484, 484, 501, 501, 514, 514, 536, 536, 590, 590, 591, 591, 621, 621, 658, 658, 666, 666, 689, 689, 704, 704, 777, 777, 785, 785, 811, 811, 838, 838, 925, 925, 949, 949, 996, 996, 1006, 1006, 1063, 1063, 1066, 1066, 1115, 1115, 1193, 1193, 1195, 1195, 1339, 1339, 1410, 1410, 1411, 1411, 1457, 1457], "q = (1, 0, 0)": [31, 47, 61, 61, 62, 62, 68, 76, 80, 84, 87, 90, 113, 126, 138, 140, 142, 143, 146, 165, 194, 201, 231, 235, 266, 280, 281, 296, 299, 299, 317, 326, 330, 334, 378, 392, 404, 412, 431, 445, 459, 493, 494, 499, 523, 533, 542, 545, 555, 585, 588, 598, 601, 633, 658, 662, 672, 674, 677, 704, 713, 718, 775, 779, 794, 801, 801, 824, 848, 852, 866, 914, 969, 972, 989, 997, 998, 1001, 1009, 1062, 1067, 1081, 1086, 1112, 1192, 1196, 1207, 1212, 1330, 1335, 1362, 1383, 1415, 1425, 1437, 1502], "q = (1/2, 1/2, 1/2)": [51, 51, 57, 57, 70, 70, 83, 83, 96, 96, 107, 107, 127, 127, 140, 140, 147, 147, 175, 175, 185, 185, 232, 232, 246, 246, 273, 273, 307, 307, 325, 325, 332, 332, 386, 386, 409, 409, 444, 444, 481, 481, 494, 494, 532, 532, 543, 543, 567, 567, 599, 599, 621, 621, 661, 661, 667, 667, 689, 689, 696, 696, 784, 784, 792, 792, 820, 820, 840, 840, 923, 923, 951, 951, 982, 982, 1009, 1009, 1044, 1044, 1080, 1080, 1097, 1097, 1176, 1176, 1224, 1224, 1342, 1342, 1401, 1401, 1426, 1426, 1442, 1442], "q = (1/2, 1/2, 0)": [51, 55, 62, 66, 75, 77, 82, 83, 92, 94, 103, 107, 120, 129, 131, 138, 140, 143, 157, 173, 177, 180, 218, 219, 264, 267, 291, 292, 303, 312, 319, 320, 336, 339, 384, 386, 403, 404, 446, 446, 470, 473, 509, 509, 520, 521, 544, 546, 562, 563, 604, 606, 610, 611, 662, 663, 670, 673, 676, 679, 732, 734, 781, 782, 790, 796, 808, 812, 840, 841, 898, 899, 969, 978, 989, 989, 995, 1000, 1031, 1037, 1079, 1089, 1100, 1104, 1171, 1176, 1226, 1228, 1342, 1342, 1376, 1387, 1404, 1429, 1457, 1468], "q = (1, 0, 1/2)": [58, 58, 68, 68, 70, 70, 78, 78, 83, 83, 109, 109, 127, 127, 146, 146, 149, 149, 154, 154, 194, 194, 234, 234, 248, 248, 277, 277, 290, 290, 323, 323, 329, 329, 394, 394, 403, 403, 452, 452, 486, 486, 499, 499, 518, 518, 535, 535, 589, 589, 591, 591, 619, 619, 659, 659, 677, 677, 679, 679, 698, 698, 779, 779, 791, 791, 816, 816, 849, 849, 923, 923, 959, 959, 981, 981, 1002, 1002, 1046, 1046, 1062, 1062, 1103, 1103, 1201, 1201, 1203, 1203, 1334, 1334, 1398, 1398, 1413, 1413, 1459, 1459]}, "dispersion_cm-1": {"(ζ, 0, 0)": {"ζ = 0": [0, 0, 0, 40, 67, 75, 79, 80, 88, 90, 101, 113, 117, 126, 138, 138, 141, 147, "…", 1394, 1409, 1410, 1478, 1483], "ζ = 1/2*": [41, 52, 54, 64, 70, 76, 79, 83, 92, 92, 104, 110, 115, 125, 136, "…", 1387, 1408, 1419, 1457, 1493], "ζ = 1": [31, 47, 61, 61, 62, 62, 68, 76, 80, 84, 87, 90, 113, 126, 138, 140, "…", 1383, 1415, 1425, 1437, 1502]}, "(0, ζ, 0)": {"ζ = 0": [0, 0, 0, 40, 41, 67, 79, 80, 88, 90, 91, 116, 117, 118, 137, 140, 141, "…", 1387, 1409, 1427, 1435, 1484], "ζ = 1/2": [25, 29, 41, 61, 63, 71, 79, 80, 86, 90, 91, 107, 111, 123, 129, "…", 1385, 1411, 1433, 1436, 1484], "ζ = 1": [31, 47, 61, 61, 62, 62, 68, 76, 80, 84, 87, 90, 113, 126, 138, 140, "…", 1383, 1415, 1425, 1437, 1502]}, "(0, 0, ζ)": {"ζ = 0": [0, 0, 0, 40, 41, 68, 79, 84, 88, 88, 101, 117, 118, 126, 138, 140, 141, "…", 1409, 1410, 1435, 1438, 1478], "ζ = 1/4*": [17, 34, 37, 42, 59, 74, 75, 87, 89, 91, 100, 117, 124, 132, 137, "…", 1409, 1410, 1428, 1444, 1471], "ζ = 1/2": [31, 31, 46, 46, 65, 65, 88, 88, 94, 94, 113, 113, 135, 135, 142, 142, 148, 148, 154, 154, 196, 196, 233, 233, 245, 245, 281, 281, 292, 292, "…", 1195, 1195, 1339, 1339, 1410, 1410, 1411, 1411, 1457, 1457]}}, "density_of_states": {"bin_width_cm-1": 100, "percent_of_modes": [11, 12, 7, 7, 7, 9, 9, 6, 5, 6, 7, 3, 2, 4, 5, 0]}, "mean_frequency_cm-1": 605, "mean_frequency_by_element_cm-1": {"Sn": 88, "B": 889, "O": 591, "F": 339}, "debye_temperature_of_the_mean_frequency_K": 1161, "widest_gap_cm-1": 88, "branch_groups": [{"branches": 22, "range_cm-1": [0, 209], "kinetic_energy_percent": {"O": 34, "F": 30, "Sn": 27}}, {"branches": 12, "range_cm-1": [218, 341], "kinetic_energy_percent": {"O": 48, "F": 42, "B": 10}}, {"branches": 4, "range_cm-1": [378, 412], "kinetic_energy_percent": {"O": 65, "F": 18, "B": 17}}, {"branches": 16, "range_cm-1": [431, 634], "kinetic_energy_percent": {"O": 57, "F": 24, "B": 19}}, {"branches": 8, "range_cm-1": [649, 737], "kinetic_energy_percent": {"B": 52, "O": 42}}, {"branches": 6, "range_cm-1": [768, 828], "kinetic_energy_percent": {"O": 61, "B": 30}}, {"branches": 2, "range_cm-1": [836, 854], "kinetic_energy_percent": {"O": 52, "B": 45}}, {"branches": 14, "range_cm-1": [862, 1150], "kinetic_energy_percent": {"B": 62, "O": 32}}, {"branches": 4, "range_cm-1": [1167, 1242], "kinetic_energy_percent": {"O": 53, "B": 47}}, {"branches": 8, "range_cm-1": [1330, 1502], "kinetic_energy_percent": {"B": 71, "O": 28}}], "zero_point_energy_meV_per_atom": 112.5, "vibrational_free_energy_meV_per_atom": {"50 K": 112, "100 K": 111, "200 K": 103, "298 K": 90, "600 K": 24, "1000 K": -112}, "vibrational_entropy_J_per_K_mol_atoms": {"50 K": 1.7, "100 K": 4.6, "200 K": 10.1, "298 K": 14.9, "600 K": 26.9, "1000 K": 38.0}, "isochoric_heat_capacity_J_per_K_mol_atoms": {"50 K": 2.9, "100 K": 5.8, "200 K": 10.3, "298 K": 13.9, "600 K": 20.2, "1000 K": 22.9}, "isochoric_specific_heat_at_298_K_J_per_g_K": 0.652, "mean_on_site_force_constant_N_per_m": {"Sn": 84, "B": 592, "O": 456, "F": 195}, "rms_displacement_along_one_axis_at_298_K_Å": null, "rms_displacement_along_one_axis_at_0_K_Å": null, "rms_displacement_by_axis_at_298_K_Å": null}, "ground_state": {"method": "r²SCAN", "program": "dft", "energy_above_hull_meV_per_atom": 0, "magnetic_order": "none"}, "notes_on_the_results": {"notes": ["No mode is imaginary at the wavevectors that were calculated. Between them the interpolation dips to 19i cm⁻¹ in a few modes, which is probably its own error. Calculated directly at q = (0, 1/2, 0), where it gave 17i, the lowest mode is 25 cm⁻¹. The interpolation dips at q = (1/8, 1/8, 1/8) too, where there is no direct result.", "The zone's boundary is listed only where a wave doubles the cell. The softest mode there has 38% of its kinetic energy on Sn, 27% on O, 23% on F and 12% on B, and moves the atoms mostly along b. F moves furthest.", "The displacements are unsettled and may be far off, and the sums at 50 to 200 K are less sure than the rest, since they rest on the longest waves, which the interpolation makes too soft.", "The dispersion's lines are in the reciprocal axes of the conventional cell, and run from Γ up to the wave that doubles the primitive cell. A point with * is interpolated, which is least sure for the lowest branches, and can make a real mode imaginary. At ζ = 0 the longitudinal modes have their shift for that direction. Here the interpolation may well make the lowest modes too soft. Only the lowest and the highest modes are listed, and … stands for the rest."]}, "run_times": {"this_property": ["r²SCAN single point (32 atoms, 32 k-points): 19 s on 4 vCPUs (Intel Xeon).", "r²SCAN single point, 255 runs: from 6 s (32 atoms, 32 k-points) to 79 s (128 atoms, 8 k-points) on 16 vCPUs, summing to 92 min.", "r²SCAN DFPT permittivity and Born charges with their ground state (32 atoms, 32 k-points, further k-points of its own for the field's response): 23 s on 16 vCPUs (Intel Xeon).", "phonopy, phonon spectrum and thermal properties from given force constants (32 atoms): 16 s on 4 vCPUs (Intel Xeon).", "phonopy, phonon density of states from given force constants (32 atoms): 3 s on 4 vCPUs (Intel Xeon).", "phonopy, phonon dispersion from given force constants (32 atoms): 2 s on 4 vCPUs (Intel Xeon).", "Together these used 25 vCPU-hours."]}}